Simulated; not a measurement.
{"series": "Selective deposition: each precursor on a layer of hexyne [3-hexyne] on a disordered RuO₂ layer on Ru(0001), with 3.8 OH per nm² (a model of ruthenium's native oxide)", "what_changes": "the precursor", "about": "These values are gathered from the members' own records, and the series may have further members that aren't given here. A pair of members is compared in the methods that have both. The methods disagree on it if two put it in opposite orders, each by more than any stated margin, and it's otherwise too close to tell if one is within that margin. Signs are counted likewise. A percentage is null where the mean size is within the margin. Agreement between methods doesn't show that they're right.", "quantities": [{"quantity": "the whole precursor's adsorption energy on the full layer, in eV", "methods_and_checks": ["Plane-wave PAW DFT on slabs in the DFT code. Learned potentials proposed the structures, r²SCAN+rVV10 converged them, and any other method is a single point on those. Energies have no zero-point terms. Each member has the fastest of its searched reactions, by transition-state theory at 250 °C and 10 Pa, so the sort can change along the series. A product can fall back until its by-product leaves, or until a further step uses it up, which is assumed to take a second. An H atom that splits off an arriving molecule on a metal is assumed not to return. The layer is one packing in a small periodic cell, on an ideal slab, and a missing molecule repeats in every cell. A real layer has a range of gaps, and boundaries and dirt, and can spread aside to make room. A co-reactant can also change it, as by hydrolysing a silane's remaining ligands. So these numbers don't say whether a real film grows. No barrier in a layer has been checked against a measurement. Forty cases on layers were searched again, from another seed and with twice the effort. In r²SCAN+rVV10, 76 bound states moved by 0.06 eV on average (5% of the binding), and three were lower by 0.2 to 0.9 eV. 126 reactions' tops moved by 0.15 eV (13% of their mean distance from the gas's level): 12 were lower by 0.2 to 1.3 eV, and 14 higher by 0.2 to 1.0. So the fastest rate at 250 °C moved over a hundredfold on 17 of 75 faces. Both searches share their potentials and their rules for sites, and can miss the same path. These are calculated steps on ideal slabs, and no forecast of whether or where a film grows, even where the methods agree. A rule that we built on such steps called 22 of 50 published cases of selective deposition rightly (44%), where always saying “no selectivity” gets 25."], "members": [{"member": "Hf(NMe₂)₄ [tetrakis(dimethylamido)hafnium]", "r²SCAN+rVV10": -3.25, "rev-vdW-DF2": -2.6, "optB88-vdW": -3.02}, {"member": "HfCl₄ [hafnium tetrachloride]", "r²SCAN+rVV10": -2.81, "rev-vdW-DF2": -2.13, "optB88-vdW": -2.39}, {"member": "MoCl₅ [molybdenum pentachloride]", "r²SCAN+rVV10": -2.24, "rev-vdW-DF2": -1.6, "optB88-vdW": -1.95}, {"member": "Ru(EtCp)₂ [bis(ethylcyclopentadienyl)ruthenium]", "r²SCAN+rVV10": -1.2, "rev-vdW-DF2": -0.97, "optB88-vdW": -1.34}]}, {"quantity": "the energy of the fastest reaction's top on the full layer, from the reactants, in eV", "methods_and_checks": ["Plane-wave PAW DFT on slabs in the DFT code. Learned potentials proposed the structures, r²SCAN+rVV10 converged them, and any other method is a single point on those. Energies have no zero-point terms. Each member has the fastest of its searched reactions, by transition-state theory at 250 °C and 10 Pa, so the sort can change along the series. A product can fall back until its by-product leaves, or until a further step uses it up, which is assumed to take a second. An H atom that splits off an arriving molecule on a metal is assumed not to return. The layer is one packing in a small periodic cell, on an ideal slab, and a missing molecule repeats in every cell. A real layer has a range of gaps, and boundaries and dirt, and can spread aside to make room. A co-reactant can also change it, as by hydrolysing a silane's remaining ligands. So these numbers don't say whether a real film grows. No barrier in a layer has been checked against a measurement. Forty cases on layers were searched again, from another seed and with twice the effort. In r²SCAN+rVV10, 76 bound states moved by 0.06 eV on average (5% of the binding), and three were lower by 0.2 to 0.9 eV. 126 reactions' tops moved by 0.15 eV (13% of their mean distance from the gas's level): 12 were lower by 0.2 to 1.3 eV, and 14 higher by 0.2 to 1.0. So the fastest rate at 250 °C moved over a hundredfold on 17 of 75 faces. Both searches share their potentials and their rules for sites, and can miss the same path. These are calculated steps on ideal slabs, and no forecast of whether or where a film grows, even where the methods agree. A rule that we built on such steps called 22 of 50 published cases of selective deposition rightly (44%), where always saying “no selectivity” gets 25."], "members": [{"member": "Hf(NMe₂)₄ [tetrakis(dimethylamido)hafnium]", "note": "O–H* + Hf(NMe₂)₄ → O–Hf(NMe₂)₃* + HNMe₂.", "r²SCAN+rVV10": -2.67, "rev-vdW-DF2": -1.99, "optB88-vdW": -2.43}, {"member": "HfCl₄ [hafnium tetrachloride]", "note": "HfCl₄ → HfCl₃* + Cl*.", "r²SCAN+rVV10": -2.25, "rev-vdW-DF2": -1.82, "optB88-vdW": -2.09}, {"member": "MoCl₅ [molybdenum pentachloride]", "note": "MoCl₅ → MoCl₄* + Cl*. Its top is a constrained structure, and no saddle.", "r²SCAN+rVV10": -1.99, "rev-vdW-DF2": -1.58, "optB88-vdW": -1.87}, {"member": "Ru(EtCp)₂ [bis(ethylcyclopentadienyl)ruthenium]", "note": "Ru(EtCp)₂ → C₁₄H₁₇Ru* + H*, by C–H scission, with the H going to the face's O, and then H₂O leaves to the gas. Its top is a constrained structure, and no saddle. The path was still rising at its top, so the true one may be higher, unless that rise was only the springs' strain. Somewhere on its path other bonds changed too, or an inhibitor was pushed up.", "r²SCAN+rVV10": 0.02, "rev-vdW-DF2": 0.29, "optB88-vdW": -0.03}]}]}